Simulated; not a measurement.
{"property": "energy of slip along a plane", "host": "Sc", "host_structure": "hcp", "slip": "slip by 1/3[-1 -1 2 3] on (1 1 -2 2)", "series": ["The slip by 1/3[-1 -1 2 3] on (1 1 -2 2) in hcp crystals", "Slip in hcp Sc"], "definition": "It's the generalised stacking-fault energy: the excess over the perfect crystal, for each unit of area, as the crystal above a plane slips on that below. Its highest value is the unstable fault energy, and isn't a dislocation's Peierls barrier. On the straight path the atoms and the cell relax only along the normal. On the free path they also relax sideways, at right angles to the vector. No atom relaxes along the vector, and the plane keeps its smallest cell, so a lower route may exist.", "method": "r²SCAN, with plane waves and PAW, in a leaning periodic cell of 32 atoms with no vacuum, and one slip plane in its 22 Å. The learned potential PET-MAD mapped 187 shifts, up to 2.2 Å to either side of the straight path. Its lowest route gave the free path's starts. The plane waves faded out smoothly about a cutoff of 330 eV, with Gaussian smearing of 0.2 eV, and energies are taken to zero width. It was relaxed on 6×6×1 k-points, and its energy is on 10×9×2. r²SCAN gives the perfect crystal a moment of up to 0.64 μB an atom, though it isn't a magnet, so every run was without spin. PBEsol, RPBE and LDA repeated the highest points as single points on r²SCAN's structures, at 300, 300 and 300 eV. The structures were scaled by 0.983 for PBEsol, 1.009 for RPBE and 0.967 for LDA, which brings the pure host to that functional's own volume. There is no spin–orbit coupling, and no vibration or temperature. Neighbours are listed out to 3.95 Å, or to 1.22 times the nearest one's distance if that is more.", "known_errors": "The energy of slip hasn't been checked against measurements. Cells half as long again moved six curves' tops by 0.3% on average. A search on a wider grid, with about four times the points, found no lower unbroken path for any of 20 curves drawn at random.", "geometry_r2SCAN": {"vector_in_the_printed_cells_ang": [0.0, 6.176, 0.0], "its_length_ang": 6.176, "gap_between_the_atomic_planes_ang": 1.402}, "straight_path": {"highest_energy_mJ_per_m2": {"r2SCAN": 856, "PBEsol": 867, "RPBE": 811, "LDA": 862}, "agreement": "The methods agree on the sign. They span 56, or 7% of their mean size.", "its_share_of_the_vector": 0.69, "steepest_slope_r2SCAN_GPa": 7.89, "curve_r2SCAN": {"share_of_the_vector": [0.062, 0.125, 0.188, 0.25, 0.312, 0.375, 0.438, 0.5, 0.562, 0.625, 0.688, 0.75, 0.812, 0.875, 0.938], "energy_mJ_per_m2": [76.3, 221, 337, 399, 435, 503, 618, 716, 747, 804, 856, 820, 653, 374, 102], "restoring_stress_GPa": [3.54, 3.86, 2.3, 0.91, 0.98, 2.25, 2.99, 1.79, 1.34, 1.88, 0.41, -2.64, -6.07, -7.89, -5.57], "expansion_along_the_normal_ang": [0.05, 0.13, 0.2, 0.26, 0.28, 0.25, 0.21, 0.15, 0.11, 0.13, 0.17, 0.19, 0.14, 0.06, 0.0], "shortest_distance_across_the_plane_ang": ["Sc–Sc 3.20", "Sc–Sc 3.14", "Sc–Sc 3.11", "Sc–Sc 3.10", "Sc–Sc 3.10", "Sc–Sc 3.03", "Sc–Sc 2.87", "Sc–Sc 2.77", "Sc–Sc 2.71", "Sc–Sc 2.69", "Sc–Sc 2.73", "Sc–Sc 2.79", "Sc–Sc 2.82", "Sc–Sc 2.88", "Sc–Sc 3.01"]}, "at_the_highest_point_r2SCAN": {"on_the_coarser_mesh_mJ_per_m2": 865, "nearest_inequivalent_atoms": [{"element": "Sc", "height_ang": -4.96, "neighbours_ang": "1 Sc at 3.196, 2 Sc at 3.234, 2 Sc at 3.256, 1 Sc at 3.260, 2 Sc at 3.292, 2 Sc at 3.349, 2 Sc at 3.353"}, {"element": "Sc", "height_ang": -3.64, "neighbours_ang": "1 Sc at 3.129, 1 Sc at 3.196, 1 Sc at 3.207, 1 Sc at 3.227, 2 Sc at 3.234, 1 Sc at 3.284, 2 Sc at 3.292, 1 Sc at 3.302, 2 Sc at 3.377"}, {"element": "Sc", "height_ang": -2.13, "neighbours_ang": "1 Sc at 3.140, 4 Sc at 3.236, 1 Sc at 3.254, 1 Sc at 3.284, 1 Sc at 3.298, 1 Sc at 3.348, 2 Sc at 3.377, 1 Sc at 3.945"}, {"element": "Sc", "height_ang": -0.96, "neighbours_ang": "1 Sc at 2.731, 1 Sc at 3.129, 1 Sc at 3.140, 1 Sc at 3.227, 4 Sc at 3.236, 1 Sc at 3.298, 1 Sc at 3.945"}], "cell_ang": [[5.765, 0.0, 0.0], [0.0, 6.176, 0.0], [0.0, 2.247, 22.604]], "atoms_ang": ["Sc 0.961 0.199 1.047", "Sc 1.922 3.287 1.047", "Sc 3.843 5.478 2.436", "Sc 4.804 2.390 2.436", "Sc 0.961 4.581 3.856", "Sc 1.922 1.493 3.856", "Sc 3.843 3.684 5.226", "Sc 4.804 0.596 5.226", "Sc 0.961 2.787 6.686", "Sc 1.922 5.875 6.686", "Sc 3.843 1.890 7.999", "Sc 4.804 4.978 7.999", "Sc 0.961 0.993 9.513", "Sc 1.922 4.081 9.513", "Sc 3.843 6.272 10.681", "Sc 4.804 3.184 10.681", "Sc 0.961 3.445 12.604", "Sc 1.922 6.533 12.604", "Sc 3.843 2.548 13.772", "Sc 4.804 5.636 13.772", "Sc 0.961 1.651 15.286", "Sc 1.922 4.739 15.286", "Sc 3.843 6.930 16.599", "Sc 4.804 3.842 16.599", "Sc 0.961 6.033 18.058", "Sc 1.922 2.945 18.058", "Sc 3.843 5.136 19.429", "Sc 4.804 2.048 19.429", "Sc 0.961 4.239 20.848", "Sc 1.922 7.327 20.848", "Sc 3.843 3.342 22.238", "Sc 4.804 6.430 22.238"]}}, "free_path": {"highest_energy_mJ_per_m2": {"r2SCAN": 668, "PBEsol": 683, "RPBE": 643, "LDA": 677}, "agreement": "The methods agree on the sign. They span 40, or 6% of their mean size.", "its_share_of_the_vector": 0.71, "curve_r2SCAN": {"share_of_the_vector": [0.062, 0.125, 0.188, 0.25, 0.312, 0.375, 0.438, 0.5, 0.562, 0.625, 0.688, 0.71, 0.75, 0.812, 0.875, 0.938], "energy_mJ_per_m2": [70.1, 205, 317, 390, 429, 453, 484, 520, 544, 605, 662, 668, 649, 525, 307, 87.2], "restoring_stress_GPa": [3.3, 3.65, 2.42, 1.2, 0.51, 0.37, 0.69, 0.92, 1.35, 1.98, 0.75, -0.04, -1.74, -4.6, -6.23, -4.63], "expansion_along_the_normal_ang": [0.04, 0.12, 0.2, 0.26, 0.29, 0.26, 0.23, 0.23, 0.22, 0.23, 0.26, 0.27, 0.27, 0.22, 0.11, 0.02], "move_to_the_side_ang": [0.0, 0.0, 0.0, 0.0, 0.0, 0.0, 0.0, -0.01, 0.0, 0.0, 0.0, 0.0, 0.0, 0.0, 0.0, 0.0], "shortest_distance_across_the_plane_ang": ["Sc–Sc 3.19", "Sc–Sc 3.13", "Sc–Sc 3.11", "Sc–Sc 3.10", "Sc–Sc 3.09", "Sc–Sc 3.09", "Sc–Sc 3.11", "Sc–Sc 3.05", "Sc–Sc 3.00", "Sc–Sc 2.96", "Sc–Sc 2.97", "Sc–Sc 2.98", "Sc–Sc 3.01", "Sc–Sc 3.02", "Sc–Sc 3.03", "Sc–Sc 3.08"]}, "at_the_highest_point_r2SCAN": {"on_the_coarser_mesh_mJ_per_m2": 675, "nearest_inequivalent_atoms": [{"element": "Sc", "height_ang": -5.02, "neighbours_ang": "1 Sc at 3.202, 2 Sc at 3.220, 1 Sc at 3.239, 2 Sc at 3.266, 1 Sc at 3.309, 2 Sc at 3.325, 1 Sc at 3.336, 1 Sc at 3.341, 1 Sc at 3.353"}, {"element": "Sc", "height_ang": -0.85, "neighbours_ang": "1 Sc at 2.984, 2 Sc at 3.122, 1 Sc at 3.146, 1 Sc at 3.161, 1 Sc at 3.177, 1 Sc at 3.321, 1 Sc at 3.424, 1 Sc at 3.477, 1 Sc at 3.768"}, {"element": "Sc", "height_ang": -0.85, "neighbours_ang": "1 Sc at 2.986, 2 Sc at 3.122, 1 Sc at 3.148, 1 Sc at 3.162, 1 Sc at 3.175, 1 Sc at 3.325, 1 Sc at 3.426, 1 Sc at 3.479, 1 Sc at 3.762"}, {"element": "Sc", "height_ang": 2.22, "neighbours_ang": "1 Sc at 3.161, 1 Sc at 3.175, 2 Sc at 3.195, 1 Sc at 3.201, 2 Sc at 3.306, 1 Sc at 3.322, 1 Sc at 3.357, 1 Sc at 3.426, 1 Sc at 3.480"}, {"element": "Sc", "height_ang": 2.22, "neighbours_ang": "1 Sc at 3.161, 1 Sc at 3.177, 2 Sc at 3.195, 1 Sc at 3.203, 2 Sc at 3.307, 1 Sc at 3.325, 1 Sc at 3.358, 1 Sc at 3.426, 1 Sc at 3.478"}, {"element": "Sc", "height_ang": 3.63, "neighbours_ang": "1 Sc at 3.147, 2 Sc at 3.211, 1 Sc at 3.228, 1 Sc at 3.267, 3 Sc at 3.307, 1 Sc at 3.323, 2 Sc at 3.337, 1 Sc at 3.357"}], "cell_ang": [[5.765, 0.0, 0.0], [0.0, 6.176, 0.0], [0.001, 2.386, 22.702]], "atoms_ang": ["Sc 0.963 0.199 0.990", "Sc 1.922 3.287 0.990", "Sc 3.846 5.478 2.388", "Sc 4.804 2.390 2.388", "Sc 0.965 4.581 3.796", "Sc 1.920 1.493 3.796", "Sc 3.853 3.684 5.189", "Sc 4.797 0.596 5.189", "Sc 0.987 2.787 6.615", "Sc 1.898 5.875 6.616", "Sc 3.885 1.890 8.002", "Sc 4.764 4.978 8.001", "Sc 1.031 0.993 9.413", "Sc 1.853 4.081 9.413", "Sc 4.095 6.272 10.789", "Sc 4.553 3.184 10.793", "Sc 1.217 3.584 12.484", "Sc 1.671 6.672 12.484", "Sc 3.915 2.687 13.863", "Sc 4.736 5.775 13.860", "Sc 1.004 1.790 15.273", "Sc 1.883 4.878 15.273", "Sc 3.871 7.069 16.659", "Sc 4.782 3.981 16.660", "Sc 0.972 6.172 18.086", "Sc 1.915 3.084 18.086", "Sc 3.849 5.275 19.479", "Sc 4.803 2.187 19.479", "Sc 0.965 4.378 20.887", "Sc 1.923 7.466 20.887", "Sc 3.847 3.481 22.285", "Sc 4.806 6.569 22.285"]}}, "perfect_crystal_r2SCAN": {"space_group": "P6_3/mmc (194)", "unstrained_cell_to_which_the_indices_refer": {"a_ang": 3.329, "b_ang": 3.329, "c_ang": 5.202, "alpha": 90.0, "beta": 90.0, "gamma": 120.0}, "bulk_modulus_at_fixed_shape_and_sites_GPa": 55, "atoms": [{"element": "Sc", "neighbours_ang": "6 Sc at 3.234, 6 Sc at 3.329"}]}, "run_times": ["r²SCAN relaxation of the perfect crystal, in the DFT code (2 atoms): 36 s on 8 vCPUs (AMD EPYC).", "a search of paths of slip on the learned potential PET-MAD (18 atoms): 31 s on 16 vCPUs (AMD EPYC).", "r²SCAN single points of the perfect crystal, in the DFT code (32 atoms): 93 s on 8 vCPUs (AMD EPYC).", "r²SCAN relaxations and single points along a slip, in the DFT code, 31 runs (32 atoms): 58 to 448 s each on 16 vCPUs (AMD EPYC, AMD EPYC 9755, AMD EPYC 9R45, Intel Xeon, Intel Xeon 6975P-C, Intel Xeon Platinum 8259CL).", "PBEsol search for the perfect crystal's volume, in the DFT code (2 atoms): 21 s on 8 vCPUs (Intel Xeon).", "PBEsol single points on r²SCAN's structures, in the DFT code (32 atoms): 74 s on 16 vCPUs (AMD EPYC).", "RPBE search for the perfect crystal's volume, in the DFT code (2 atoms): 21 s on 8 vCPUs (Intel Xeon).", "RPBE single points on r²SCAN's structures, in the DFT code (32 atoms): 83 s on 16 vCPUs (AMD EPYC).", "LDA search for the perfect crystal's volume, in the DFT code (2 atoms): 22 s on 8 vCPUs (Intel Xeon).", "LDA single points on r²SCAN's structures, in the DFT code (32 atoms): 84 s on 16 vCPUs (Intel Xeon)."]}